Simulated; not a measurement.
{"title": "Ga (adatom) + Si (top layer) → Ga (top layer) + Si (adatom), on Si(001)-2×1, strained by +1.5% in its plane", "sort": "incorporation of an adatom", "process": "epitaxy on Si from the vapour, or its doping, pretreatment or contamination", "equation": "Ga (adatom) + Si (top layer) → Ga (top layer) + Si (adatom)", "surface": "Si(001)-2×1, strained by +1.5% in its plane: rows of dimers, eight to a cell. It is clean.", "series": [{"series": "incorporation of an adatom, as the strain changes (dopant: Ga; crystal: Si; face: (001)-2×1; cover: none)", "what_changes": "the strain", "here": "strained by +1.5% in its plane"}, {"series": "incorporation of an adatom, as the dopant changes (crystal: Si; face: (001)-2×1; cover: none; strain: strained by +1.5% in its plane)", "what_changes": "the dopant", "here": "Ga"}], "method": {"slab": "The slab has 7 atomic layers, and was built, before its strain, at the bulk's r²SCAN+rVV10 lattice constants. Its lowest two layers are held, as is the underside's ending of H. The top's reconstruction and cover were chosen, and weren't tested against others. For this record DFT relaxed all but the 64 held atoms of the slab's 145 (GaSi₁₁₂H₃₂), in a periodic cell of 15.61 by 15.61 Å at 90° (2.44 nm²) that is 25 Å high.", "dft": "Plane-wave PAW DFT in our DFT code, with a cutoff of 510 eV (around which the plane waves fade out), the single k-point (0.25, 0.25), Gaussian smearing of 0.02 eV and a dipole correction. Structures were converged on r²SCAN+rVV10's own forces, to 0.03 eV/Å unless a doubt says otherwise, by our optimiser, in which a learned potential only chooses the next point. Each energy is then a single point with a search for lower electronic states, magnetic ones included. The values in HSE06-D3(BJ), rev-vdW-DF2 and RPBE are such single points on r²SCAN+rVV10's structures, and not those methods' own minima or saddles. RPBE has no dispersion term, so can put a state that dispersion binds, as it does a large adsorbed molecule, far too high.", "search": "Where a state's sites or forms were searched, that was done with the potential PET-MAD (PET-MAD-S 1.6, learned from r²SCAN without spin), with D3(BJ) added. DFT relaxed the lowest few, and its lowest is given, passing over any that were seen to have split or swapped atoms. A lower form may exist.", "warnings": "The optimiser's points go through the program's interface for dynamics, which can warn of a trajectory's energy whenever the search jumps to an unrelated structure. A real change of electronic state at a given structure shows against its single point, and is then listed as a doubt."}, "known_errors": ["This sort of energy hasn't been checked against measurements.", "On our structures, mostly of non-metals, VASP's single points repeated 133 of r²SCAN+rVV10's barriers to 0.008 eV on average (1% of their mean size), and 159 reaction energies to 0.012 eV (1%). A finer k-mesh moved such values by under 0.01 eV on average (under 1%), and by 0.17 eV at most.", "Energies are electronic ones, extrapolated to no smearing, with no zero-point, thermal or entropy terms and no spin–orbit coupling. They hold for this slab and coverage, and the slab's size wasn't varied for this case."], "values": [{"quantity": "incorporation energy", "definition": "The change in energy as an adatom of Ga and one Si atom of the top layer swap roles, which is negative where that is favoured. Each adatom is in the lowest place that was found near the site, other than those in which it enters the lattice, which can be lower. No path between the two was calculated.", "eV": {"r²SCAN+rVV10": -0.01, "HSE06-D3(BJ)": 0.05, "rev-vdW-DF2": 0.2, "RPBE": 0.24}, "agreement": "The slab's 3 methods with dispersion lie on both sides of zero, and span 0.21 eV."}], "notes": ["HSE06-D3(BJ)'s values are less sure, since the program warned of the state “Ga as an adatom” and the state “Ga in the top layer, and the Si atom that it displaced as an adatom nearby” (dispersion reference change)."], "states": {"about": "All of these are r²SCAN+rVV10's, unless a key names another method. An atom's number is its place in the cell, and a bonded neighbour is any atom within about 1.3 times the sum of the covalent radii, which at a saddle can be a mere contact. Bader's charges are left out where their basins were doubtful, and on a slab with covalent bonds between like atoms, where their signs can mislead. Löwdin's are on another scale, and are too positive by the electrons that their orbitals miss, as their mean shows. Atoms' moments are Hirshfeld's. A slab's gap and edges are those of the whole thin slab at its k-points, surface states and underside included, so they aren't the material's own. Those points omit Γ, so they can overstate even the slab's gap, and serve only to compare states. The dipole is the whole cell's, and is positive where its positive end is on top.", "each": [{"state": "Ga as an adatom", "formula": "GaSi₁₁₂H₃₂", "forms_relaxed_by_dft": 5, "bonded_neighbours_Å": {"Ga145": "Si12 2.50, Si8 2.50, Si24 2.81", "Si11": "Si23 2.34, Si27 2.35, Si12 2.38"}, "loewdin_charges_e": {"Ga145": 0.19, "Si11": 0.05, "mean of all atoms": 0.04}, "moments_muB": {"cell": 1.0, "Si11": 0.53}, "gap_eV": {"r²SCAN+rVV10": 0.35, "HSE06-D3(BJ)": 0.67}, "band_edges_from_the_vacuum_eV": {"r²SCAN+rVV10": {"highest_filled": -5.04, "lowest_empty": -4.69}, "HSE06-D3(BJ)": {"highest_filled": -5.14, "lowest_empty": -4.47}}, "dipole_e_Å": -0.16, "positions_Å": "Si8 10.78 3.93 14.69; Si11 8.51 7.76 14.70; Si12 10.89 7.72 14.78; Si23 7.88 5.74 13.69; Si24 11.55 5.83 13.48; Si27 7.92 9.81 13.72; Ga145 11.35 5.77 16.29"}, {"state": "Ga in the top layer, and the Si atom that it displaced as an adatom nearby", "formula": "GaSi₁₁₂H₃₂", "forms_relaxed_by_dft": 8, "bonded_neighbours_Å": {"Si145": "Si16 2.37, Si12 2.39, Si28 2.43", "Ga11": "Si27 2.37, Si23 2.38, Si12 2.41"}, "loewdin_charges_e": {"Si145": 0.01, "Ga11": 0.07, "mean of all atoms": 0.04}, "moments_muB": {"cell": 1.0, "Si15": 0.54}, "gap_eV": {"r²SCAN+rVV10": 0.39, "HSE06-D3(BJ)": 0.73}, "band_edges_from_the_vacuum_eV": {"r²SCAN+rVV10": {"highest_filled": -5.09, "lowest_empty": -4.7}, "HSE06-D3(BJ)": {"highest_filled": -5.21, "lowest_empty": -4.49}}, "dipole_e_Å": -0.2, "positions_Å": "Ga11 8.71 7.85 14.57; Si12 11.08 7.95 14.98; Si16 10.88 11.52 14.91; Si23 7.84 5.81 13.72; Si27 7.78 9.83 13.66; Si28 11.66 9.72 13.45; Si145 12.29 9.84 15.79"}]}, "run_times": ["relaxations with the learned potential PET-MAD and D3(BJ), 2 runs (145 atoms): 166 to 615 s each on 8 vCPUs (AMD EPYC, Intel Xeon).", "r²SCAN+rVV10 relaxation in our DFT code, with the learned potential PET-MAD choosing the steps, 13 runs (145 atoms): 553 to 1,328 s each on 16 vCPUs (AMD EPYC).", "r²SCAN+rVV10 single point in our DFT code, with a search for lower electronic states, 13 runs (145 atoms): 140 to 588 s each on 16 vCPUs (AMD EPYC).", "rev-vdW-DF2 single point in our DFT code, with a search for lower electronic states, 2 runs (145 atoms): 117 to 133 s each on 16 vCPUs (AMD EPYC).", "RPBE single point in our DFT code, with a search for lower electronic states, 2 runs (145 atoms): 92 to 97 s each on 16 vCPUs (AMD EPYC).", "HSE06-D3(BJ) single point in our DFT code, with a search for lower electronic states, 2 runs (145 atoms): 24 to 25 s each on one H200."]}